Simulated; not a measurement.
{"property": "nucleation of a metal on a surface: a small cluster, flat against heaped", "metal": "Nb", "atoms": 4, "substrate": "hydroxylated α-Al₂O₃(0001), with 15.3 bridging OH per nm²", "series": ["Nb clusters on hydroxylated α-Al₂O₃(0001), with 15.3 bridging OH per nm², by the number of atoms", "Clusters of 4 atoms on hydroxylated α-Al₂O₃(0001), with 15.3 bridging OH per nm², by the metal", "Clusters of 4 Nb atoms, by the substrate"], "slab": "The slab was cut from the bulk crystal, with 4 Al–O₃–Al layers, of which the lowest is held. Each outer Al was replaced by three H. Its back is bare and relaxed. Its cell has 154 atoms.", "method": "Plane-wave PAW DFT, with a dipole correction, a 2×2 k-mesh and 0.03 eV of Gaussian smearing, from which the energies are extrapolated to none. r²SCAN+rVV10 (cutoff 570 eV) chose the structures. PBEsol (510 eV) and rev-vdW-DF2 (510 eV) relaxed those again wherever they give a value, with no wider search. All are on r²SCAN+rVV10's lattice. HSE06+D3(BJ) (510 eV) gives single points on r²SCAN+rVV10's structures. In the DFT code each final energy had a search for lower electronic states with collinear spins, which doesn't try every magnetic order. There is no spin–orbit, zero-point or thermal term, and no vibrations were calculated. The free atom is in each method's lowest state, which needn't be the real atom's.", "search": "The learned potentials PET-MAD-S v1.6.0 and PET-OMat-S v1.0.0 (with D3) and a third one relaxed 470 random, grown and altered starts, and any that split or came within 4.3 Å of its periodic image was dropped. r²SCAN+rVV10 at 450 eV on a 1×1 k-mesh shifted off Γ began to relax 18 of their low structures, and went on with 9, of which 4 had the full settings. A potential also chose some of the relaxations' steps, but every structure here ends on DFT's own forces (at most 0.06 eV/Å, or 0.08 in the other relaxed methods).", "definitions": "A cluster is heaped if an atom sits on top of others, or stands over 1.2 Å above one and clearly further from the slab, so an upright one counts. Any other is called flat, and can be tilted, puckered or even three-dimensional. Either may be a saddle. One under which a bond of the slab has parted counts apart, as reacted. Reactions, alloying and defects weren't searched for. But for their difference, the energies are of the lower of flat and heaped, and a positive binding is a gain.", "known_errors": "This method missed our own marks against measurements. In r²SCAN+rVV10, dimers' binding on metals had a median error of 47% (0.09 eV; always guessing the measured median gives 34%), too strong in 6 of 14, with the right sign in 10 of 11 changes over 0.1 eV. Lone atoms' binding, nearly all on metals, had a median error of 26% (0.53 eV; always guessing the measured median gives 15%), too strong in 21 of 26, with the right sign in 48 of 62 changes over 0.1 eV. Whether the flat cluster of six is the lower gave the observed wetting in 50 of 59 pairs, and wrongly said 'wets' in 9 and 'does not wet' in 0, while guessing that metals alone are wetted gets 50. No nitride, silica or passivated face was among these. A search of twice the effort from another seed, on 25 random pairs of this sort, ended over 0.1 eV lower for 8 of 129 structures and as much higher for 1 (by at most 1.2 eV, or 11% of that one's binding against free atoms). It found 6 forms that the first hadn't, and missed 3. With a denser mesh (and a metal one layer thicker) or a wider sheet, the binding per atom of 12 clusters of four against free atoms moved by at most 0.09 eV (2%). Heaped less flat moved by at most 0.11 eV (10% of its mean size), but for one case whose new search missed the lowest heap, by 2.0 eV.", "doubts": ["Some of these results are doubtful; see the notes after them."], "energies_eV": {"heaped less flat, for the whole cluster (positive if flat is lower)": {"r²SCAN+rVV10": 0.01, "PBEsol": -0.06, "rev-vdW-DF2": -0.2, "HSE06+D3(BJ)": 0.03}, "binding per atom, against lone adatoms": {"r²SCAN+rVV10": 2.2, "PBEsol": 3.13, "rev-vdW-DF2": 2.91, "HSE06+D3(BJ)": 2.05}, "binding of the last atom, against a lone adatom": {"r²SCAN+rVV10": 3.56, "PBEsol": 4.5, "rev-vdW-DF2": 4.25}, "energy per atom over the bulk metal": {"r²SCAN+rVV10": 3.09, "PBEsol": 3.12, "rev-vdW-DF2": 2.96}, "binding per atom, against free atoms": {"r²SCAN+rVV10": 3.67, "PBEsol": 4.58, "rev-vdW-DF2": 4.38, "HSE06+D3(BJ)": 3.61}, "binding against two clusters, of 2 and 2 atoms": {"r²SCAN+rVV10": 3.44, "PBEsol": 4.0, "rev-vdW-DF2": 3.72, "HSE06+D3(BJ)": 3.12}}, "agreement_on_the_sign": {"heaped less flat, for the whole cluster (positive if flat is lower)": "too close to tell, as a value is within 0.05 eV of zero", "binding per atom, against lone adatoms": "all 4 methods agree"}, "reacted_over_the_lowest_intact_in_r²SCAN+rVV10_eV": -1.57, "structures_in_r²SCAN+rVV10": {"surface_cell_ang": [[12.58, 0.0], [-6.29, 10.89]], "flat": {"shape": "planar", "raised_atoms": 0, "distances_between_neighbours_ang": [2.31, 2.33, 2.4, 2.43, 2.66], "each_atom's_nearest_in_the_slab_ang": ["O 2.28, H 2.62", "O 2.28, H 2.57", "O 2.33, H 2.54", "O 2.30"], "heights_over_the_clean_slab's_highest_atom_but_H_ang": [2.22, 2.23, 2.33, 2.27], "largest_move_of_a_slab_atom_but_H_ang": 0.15, "bader_charge_e": 0.38, "atoms'_Hirshfeld_moments_muB": [0.2, 0.2, 0.8, 0.8], "moment_of_the_cell_muB": 2.0, "highest_filled_and_lowest_empty_level_on_the_mesh_from_the_vacuum_eV": [-3.74, -2.99], "binding_within_the_cluster_lifted_off_and_frozen_eV": 11.77, "binding_of_that_frozen_cluster_to_the_slab_eV": 2.91, "distance_to_its_periodic_image_ang": 9.0, "atoms_from_its_middle_ang": ["Nb -1.29 -0.27 -0.04", "Nb 1.31 0.28 -0.03", "Nb 0.31 -1.93 0.07", "Nb -0.33 1.93 0.01"], "nearest_slab_atoms_ang": ["O 1.43 0.31 -2.31", "O -1.34 -0.33 -2.32", "O -0.43 2.28 -2.26", "O 0.35 -2.41 -2.22", "H 1.24 -2.01 -2.30", "H 1.88 -0.55 -2.40", "H -2.23 0.06 -2.46", "H 0.32 2.91 -2.37", "H -1.96 -2.58 -1.39", "H 2.20 2.58 -1.42", "H -2.82 1.92 -1.39", "H -1.97 4.05 -1.39", "H 3.18 -1.98 -1.38", "H 2.41 -4.13 -1.38"]}, "heaped": {"shape": "planar", "raised_atoms": 2, "distances_between_neighbours_ang": [2.26, 2.38, 2.38, 2.38, 2.65], "each_atom's_nearest_in_the_slab_ang": ["O 2.22", "H 2.82, H 3.13", "H 2.79", "O 2.23"], "heights_over_the_clean_slab's_highest_atom_but_H_ang": [2.13, 3.43, 3.52, 2.27], "largest_move_of_a_slab_atom_but_H_ang": 0.1, "bader_charge_e": 0.27, "atoms'_Hirshfeld_moments_muB": [0.0, 0.4, -0.3, 0.0], "moment_of_the_cell_muB": 0.0, "highest_filled_and_lowest_empty_level_on_the_mesh_from_the_vacuum_eV": [-3.57, -2.73], "binding_within_the_cluster_lifted_off_and_frozen_eV": 11.81, "binding_of_that_frozen_cluster_to_the_slab_eV": 2.86, "distance_to_its_periodic_image_ang": 9.0, "atoms_from_its_middle_ang": ["Nb 0.73 -0.89 -0.71", "Nb -1.22 -1.37 0.59", "Nb -0.72 0.83 0.68", "Nb 1.21 1.43 -0.57"], "nearest_slab_atoms_ang": ["O 0.28 -0.81 -2.88", "O 1.12 1.79 -2.77", "H 1.85 2.45 -2.87", "H -0.63 -0.46 -2.97", "H -0.51 -3.03 -1.97", "H -1.27 1.40 -1.99", "H 3.12 -0.03 -1.98", "H -2.39 -1.18 -1.97", "H -0.41 3.57 -1.96", "O 1.93 -2.82 -2.83", "H 2.71 -2.23 -2.85", "O 2.99 -0.22 -2.93", "Al 1.48 0.26 -3.80", "H 4.24 1.96 -2.00"]}, "reacted": {"shape": "three-dimensional", "distances_between_neighbours_ang": [2.31, 2.39, 2.56, 2.57, 2.68, 2.91], "each_atom's_nearest_in_the_slab_ang": ["H 2.62", "O 2.33, H 2.56", "H 2.01", "H 1.95, O 2.09, O 2.36"], "heights_over_the_clean_slab's_highest_atom_but_H_ang": [3.25, 2.32, 4.2, 1.71], "slab_bonds_parted": {"H–O": 1}, "largest_move_of_a_slab_atom_but_H_ang": 0.1, "bader_charge_e": 1.43, "atoms'_Hirshfeld_moments_muB": [-0.7, 0.7, 0.9, -0.8], "moment_of_the_cell_muB": 0.0, "highest_filled_and_lowest_empty_level_on_the_mesh_from_the_vacuum_eV": [-3.3, -2.61], "distance_to_its_periodic_image_ang": 10.4, "atoms_from_its_middle_ang": ["Nb -0.95 -1.16 0.38", "Nb -1.00 1.04 -0.55", "Nb 0.69 0.15 1.33", "Nb 1.26 -0.03 -1.16"], "nearest_slab_atoms_ang": ["H 2.45 -0.09 0.38", "O 0.50 -0.76 -2.97", "O -1.50 1.17 -2.82", "O 1.46 1.64 -2.82", "O 2.99 -0.37 -2.85", "H -0.94 1.96 -2.94", "H -1.94 -1.62 -2.00", "H 0.70 2.23 -2.68", "H 3.75 0.25 -2.81", "Al 1.59 0.12 -4.16", "H -3.94 1.15 -2.01"]}}, "states_in_HSE06+D3(BJ)": {"flat": {"moment_of_the_cell_muB": 2.0, "highest_filled_and_lowest_empty_level_on_the_mesh_from_the_vacuum_eV": [-3.68, -2.85]}, "heaped": {"moment_of_the_cell_muB": 0.0, "highest_filled_and_lowest_empty_level_on_the_mesh_from_the_vacuum_eV": [-3.57, -2.51]}, "clean slab": {"band_edges_from_the_vacuum_on_a_3x3_mesh_through_Gamma_eV": [-6.32, -0.63]}, "D3's_part_of_heaped_less_flat_which_can_jump_with_coordination_eV": 0.36}, "lone_adatom": {"binding_against_the_free_atom_eV": {"r²SCAN+rVV10": 1.46, "PBEsol": 1.45, "rev-vdW-DF2": 1.48, "HSE06+D3(BJ)": 1.56}, "in_r²SCAN+rVV10": {"each_atom's_nearest_in_the_slab_ang": ["O 2.22"], "heights_over_the_clean_slab's_highest_atom_but_H_ang": [2.21], "largest_move_of_a_slab_atom_but_H_ang": 0.07, "bader_charge_e": 0.09, "atoms'_Hirshfeld_moments_muB": [4.4], "moment_of_the_cell_muB": 5.0, "highest_filled_and_lowest_empty_level_on_the_mesh_from_the_vacuum_eV": [-3.16, -1.63]}}, "free_atom's_unpaired_electrons": {"r²SCAN+rVV10": 5.0, "PBEsol": 5.0, "rev-vdW-DF2": 5.0, "HSE06+D3(BJ)": 5.0}, "bulk_metal_cohesive_energy_eV": {"r²SCAN+rVV10": 6.76, "PBEsol": 7.7, "rev-vdW-DF2": 7.34}, "clean_slab_in_r²SCAN+rVV10": {"band_edges_from_the_vacuum_on_a_3x3_mesh_through_Gamma_eV": [-5.57, -0.57]}, "other_runs": "Those of the lone adatom, the clean slab and the other references are in this pair's record of two atoms, and each smaller cluster's in its own.", "notes_on_the_results": {"doubts": ["Under the heaped cluster of 3, a slab atom over 4.5 Å away moved by 1.1 Å, so its energy may include a change of the surface itself.", "Under the flat cluster, a slab atom over 4.5 Å away moved by 1.5 Å, so its energy may include a change of the surface itself.", "With 1, 2, 3 and 4 Nb a reacted structure lies lower in r²SCAN+rVV10, so the intact ones that the energies use are only metastable.", "The program questioned the state or energy of the free atom in PBEsol (fractionally_occupied_shell) and the free atom in rev-vdW-DF2 (fractionally_occupied_shell)."]}, "run_times": ["relaxations with a learned potential, and not DFT, 5 runs (158 atoms): 1 to 25 s each on one shared H100.", "search for a cluster's structures on the learned potential PET-MAD-S v1.6.0 (158 atoms): 1,095 s on 8 vCPUs (Intel Xeon).", "search for a cluster's structures on the learned potential PET-OMat-S v1.0.0 (158 atoms): 1,156 s on 8 vCPUs (Intel Xeon).", "r²SCAN+rVV10 points of a first look at a cluster, in the DFT code, 8 runs (158 atoms): 15 to 19 s each on one H100.", "r²SCAN+rVV10 points of a first look at a cluster (first steps chosen on PET-MAD-S v1.6.0, corrected to them), in the DFT code, 4 runs (158 atoms): 28 to 38 s each on one H100.", "r²SCAN+rVV10 points of a first look at a cluster (first steps chosen on PET-OMat-S v1.0.0, corrected to them), in the DFT code, 6 runs (158 atoms): 26 to 41 s each on one H100.", "r²SCAN+rVV10 points that relax a cluster (first steps chosen on PET-MAD-S v1.6.0, corrected to them), in the DFT code (158 atoms): 69 s on one H100.", "r²SCAN+rVV10 points that relax a cluster (first steps chosen on PET-OMat-S v1.0.0, corrected to them), in the DFT code, 4 runs (158 atoms): 32 to 75 s each on one H100.", "r²SCAN+rVV10 points that relax a cluster, in the DFT code, 4 runs (158 atoms): 22 to 29 s each on one H100.", "r²SCAN+rVV10 points that relax a cluster, with the search for lower states (first steps chosen on PET-OMat-S v1.0.0, corrected to them), in the DFT code, 2 runs (158 atoms): 100 to 168 s each on one H100.", "r²SCAN+rVV10 points that relax a cluster, with the search for lower states, in the DFT code, 2 runs (158 atoms): 57 to 61 s each on one H100.", "PBEsol points that relax a cluster, with the search for lower states (first steps chosen on PET-OMat-S v1.0.0, corrected to them), in the DFT code (158 atoms): 43 s on one H100.", "rev-vdW-DF2 points that relax a cluster, with the search for lower states (first steps chosen on PET-OMat-S v1.0.0, corrected to them), in the DFT code (158 atoms): 52 s on one H100.", "HSE06+D3(BJ) single point of a cluster on its slab, with the search for lower states, in the DFT code, 2 runs (158 atoms): 86 to 157 s each on one H100.", "r²SCAN+rVV10 single points of a cluster lifted off its slab, with the search for lower states, in the DFT code, 2 runs (4 atoms): 12 to 15 s each on one H100.", "PBEsol points that relax a cluster, with the search for lower states, in the DFT code (158 atoms): 37 s on one H100.", "rev-vdW-DF2 points that relax a cluster, with the search for lower states, in the DFT code (158 atoms): 40 s on one H100."]}